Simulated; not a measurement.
{"material": "P-3m1 La₂O₂Se(01-11) on P2₁/c Ba₃P₁₄(10-1)", "family": "junctions of semiconductors and insulators", "design": {"substrate": "Ba3P14", "film": "La2O2Se", "fit": 1}, "method": "One abrupt interface between two stoichiometric slabs in vacuum, at 0 K, with the film strained to the substrate. Indices are on the axes of each space group's standard setting. Each crystal was relaxed beforehand in r²SCAN+rVV10 in VASP. The learned potential PET-MAD ranked its faces and endings, and with D3 chose the arrangement, and but for magnetic metals and some other magnets set the film's thinning and inner displacements and each slab's far face, which DFT holds as they are. r²SCAN+rVV10 in our DFT code (PAW, 480 eV, dipole correction) relaxed up to 6 Å on each side of the interface, and the same atoms of each slab alone, for up to three pairs of endings. The values are those of the pair with the highest work of separation less the cost of its two cuts, which is the potential's less what the bare slabs gain in DFT. Band edges are those of the unstrained bulk crystals in HSE06, plus any spin–orbit shift from r²SCAN in VASP, lined up by the atoms' potentials in each slab's middle, and followed to the interface along any field there.", "check_against_measurements": {"summary": "The valence offsets were compared with published measurements on 103 pairs, whatever face was measured, and the conduction offsets on 40, many of them derived from measured gaps. They were 0.91 and 0.93 eV off (root mean square). Half of the valence offsets were within 0.38 eV, but 19 missed by over 1 eV, and the worst by 3.9 eV. Sorted afterwards, those with a face that is said to be made neutral by a partly filled plane, or with a warning of a field, did no better than predicting no change, and those with a gap of over 6 eV were about 1.2 eV off. The work and the dipole are unchecked. About a fifth of the library was added after this comparison: most of its magnets, ordered alloys and semimetals, every crystal of over 24 atoms, and those with Pr, Nd or a noble gas.", "properties": {"valence offset": {"bar": "missed, with a mean error in a change of 0.92 eV, against a bar of 0.35 and 1.76 for predicting no change", "least_change_taken_as_resolved": "0.95 eV"}, "conduction offset": {"bar": "missed, with a mean error in a change of 0.70 eV, against a bar of 0.35 and 1.42 for predicting no change", "least_change_taken_as_resolved": "0.95 eV"}}}, "warnings": ["Only those faces of Ba₃P₁₄ that have small cells were tried, so it may have one of lower energy.", "Nothing tests how far the two crystals would react in time, or whether this interface could be grown. Other faces, endings or oxygen contents can give very different values."], "caution": "Some of these results are doubtful; see the notes after them.", "substrate": {"formula": "Ba3P14", "space_group": "P2_1/c", "lattice_lengths_A": [6.536, 12.994, 11.892], "face": "(10-1)", "cells_in_the_ending": 1, "outer_planes_before_relaxing": "P, P at 0.4 Å, Ba at 0.8 Å, P₂ at 1.8 Å (the cut goes through a plane of P₅, and leaves it partly filled, with P)", "on_the_relaxed_bare_face": "each element's outermost atom lies at a depth of 0.0 Å for P and 1.2 Å for Ba", "hse06_gap_eV": 2.43, "r2scan_rvv10_gap_without_spin_orbit_coupling_eV": 1.98, "spin_orbit_coupling_included": true, "bare_ionisation_energy_eV": 5.18, "bare_electron_affinity_eV": 2.74}, "film": {"formula": "La2O2Se", "space_group": "P-3m1", "lattice_lengths_A": [4.074, 4.074, 7.153], "face": "(01-11)", "cells_in_the_ending": 1, "outer_planes_before_relaxing": "O, La₂Se at 0.9 Å, O at 1.8 Å", "on_the_relaxed_bare_face": "each element's outermost atom lies at a depth of 0.0 Å for O, 0.5 Å for Se and 0.5 Å for La", "note": "The lattice lengths are the unstrained crystal's, and the bare levels the strained film's.", "hse06_gap_eV": 3.26, "r2scan_rvv10_gap_without_spin_orbit_coupling_eV": 2.71, "spin_orbit_coupling_included": true, "bare_ionisation_energy_eV": 5.1, "bare_electron_affinity_eV": 1.84}, "fit": "4 cells of La₂O₂Se(01-11) on 1 of Ba₃P₁₄(10-1), with [10-1-1] along [101], in 129.8 Å² and 222 atoms; the film is strained by +0.7% and −0.8% in the plane and +0.2% along its normal", "values": {"valence_offset_eV": -0.25, "conduction_offset_eV": 0.58, "work_of_separation_J_per_m2": 0.36, "shortest_distance_across_A": 3.09, "interface_dipole_eV": -0.33, "alignment": "straddling (type I), with the lower conduction edge in Ba₃P₁₄ and the higher valence edge in Ba₃P₁₄"}, "standard_errors": {}, "definitions": {"valence_offset_eV": "The film's valence edge less the substrate's.", "conduction_offset_eV": "The film's conduction edge less the substrate's.", "work_of_separation_J_per_m2": "The energy to part the interface into two relaxed slabs, with the film still strained.", "shortest_distance_across_A": "The shortest distance between an atom of the substrate and one of the film.", "interface_dipole_eV": "How far joining raises the film's levels against the substrate's, from where a common vacuum level puts them."}, "search": ["the learned potential PET-MAD, with D3's dispersion, relaxed 32 placings, and has a work of separation of 0.41 J/m² for this one", "Ba₃P₁₄ ends, before relaxing and in one cell of its face, in P, P at 0.4 Å, Ba at 0.8 Å, P₂ at 1.8 Å (the cut goes through a plane of P₅, and leaves it partly filled, with P)", "La₂O₂Se ends, before relaxing and in one cell of its face, in O, La₂Se at 0.9 Å, O at 1.8 Å"], "other_endings": [], "bonding": "shortest distance across 3.09 Å (La–P, the film's atom first); contacts within 1.17 times their covalent radii and 0.7 Å of both atoms' shortest: La–P 3.9 per nm² at 3.09–3.64 Å, Se–Ba 2.3 per nm² at 3.24–3.47 Å, La–Ba 0.8 per nm² at 3.54 Å", "structure": {"cell_A": [[9.986, 0.0, 0.0], [0.0, 12.994, 0.0], [0.0, 0.0, 53.76]], "symbols": "P P Ba P P P P P Ba P P P P P P P Ba Ba P P P P P P P Ba P P P P P P P Ba Ba P P P P P P P Ba P P P P P P P Ba Ba P P P P P P P Ba P P P P P P P Ba Ba P P P P P P P Ba P P P P P P P Ba Ba P P P P P P P Ba P P P P P Ba P P O La Se La O O La Se La O O La Se La O O La Se La O O La Se La O O La Se La O O La Se La O O La Se La O O La Se La O O La Se La O O La Se La O O La Se La O O La Se La O O La Se La O O La Se La O O La Se La O O La Se La O O La Se La O O La Se La O O La Se La O O La Se La O O La Se La O O La Se La O O La Se La O", "substrate_atoms": 102, "positions_from_the_learned_potential_A": [[2.06, 5.46, 6.9], [2.89, 3.46, 7.28], [9.08, 4.78, 8.11], [4.71, 3.88, 8.43], [1.55, 2.73, 8.86], [2.1, 6.17, 8.91], [8.72, 8.34, 9.09], [6.65, 7.5, 9.31], [9.95, 12.92, 9.88], [3.83, 5.17, 9.89], [6.99, 0.93, 10.13], [1.7, 4.38, 10.27], [8.32, 6.6, 10.51], [8.81, 10.0, 10.45], [7.95, 2.84, 10.62], [5.65, 8.83, 10.67], [3.97, 2.03, 11.06], [1.33, 8.31, 11.6], [9.69, 2.36, 11.88], [7.35, 9.34, 11.94], [6.57, 3.61, 12.12], [6.95, 0.13, 12.14], [3.65, 11.07, 12.26], [8.29, 7.41, 12.48], [1.54, 11.88, 12.54], [5.14, 6.48, 12.83], [8.66, 1.06, 13.26], [1.96, 5.66, 13.45], [6.59, 1.92, 13.49], [3.25, 12.89, 13.56], [3.72, 9.43, 13.69], [2.86, 3.7, 13.83], [0.6, 10.6, 13.98], [8.87, 4.54, 14.24], [6.34, 11.03, 14.8], [4.63, 4.1, 15.07], [2.36, 10.2, 15.21], [1.5, 2.93, 15.35], [1.98, 6.39, 15.48], [8.62, 8.42, 15.55], [3.27, 12.17, 15.58], [6.5, 7.6, 15.81], [0.1, 0.0, 16.15], [3.69, 5.39, 16.5], [6.92, 0.83, 16.73], [1.57, 4.57, 16.76], [8.21, 6.6, 16.83], [8.69, 10.06, 16.96], [7.83, 2.8, 17.09], [5.57, 8.89, 17.24], [3.85, 1.96, 17.51], [1.32, 8.46, 18.07], [9.59, 2.39, 18.33], [7.33, 9.29, 18.48], [6.47, 3.56, 18.62], [6.94, 0.11, 18.75], [3.6, 11.07, 18.82], [8.24, 7.32, 18.85], [1.48, 11.89, 19.07], [5.07, 6.5, 19.42], [8.66, 1.1, 19.77], [1.9, 5.67, 19.99], [6.54, 1.92, 20.02], [3.2, 12.89, 20.09], [3.67, 9.43, 20.22], [2.81, 3.7, 20.36], [0.55, 10.6, 20.51], [8.82, 4.54, 20.78], [6.29, 11.03, 21.33], [4.57, 4.1, 21.6], [2.31, 10.2, 21.75], [1.45, 2.93, 21.89], [1.94, 6.36, 22.03], [8.68, 8.31, 22.0], [3.21, 12.18, 22.12], [6.62, 7.41, 22.27], [0.02, 0.05, 22.71], [3.66, 5.39, 23.08], [6.84, 0.85, 23.43], [1.52, 4.56, 23.32], [8.35, 6.53, 23.39], [8.69, 10.04, 23.31], [7.87, 2.78, 23.81], [5.58, 8.67, 23.69], [3.86, 1.99, 23.96], [1.27, 8.45, 24.44], [9.49, 2.24, 25.17], [7.36, 9.24, 24.81], [6.4, 3.69, 25.14], [6.58, 0.28, 25.48], [3.52, 10.91, 25.02], [8.31, 7.35, 25.38], [1.4, 11.72, 25.45], [5.4, 6.53, 26.37], [8.32, 1.19, 26.63], [6.3, 2.19, 26.67], [3.19, 12.72, 26.32], [3.76, 9.29, 26.43], [0.56, 10.47, 26.97], [7.15, 10.87, 27.49], [2.42, 10.02, 27.98], [3.45, 11.94, 28.28], [3.59, 12.71, 46.86], [1.51, 11.73, 46.34], [5.82, 8.37, 46.39], [5.24, 11.43, 45.95], [3.19, 10.42, 45.19], [1.09, 12.06, 44.0], [1.49, 1.35, 43.25], [5.89, 10.91, 43.04], [2.78, 10.75, 42.88], [3.18, 0.04, 42.16], [1.12, 1.63, 40.84], [6.52, 10.41, 40.06], [3.41, 10.25, 39.91], [2.81, 0.34, 39.77], [0.71, 12.36, 38.99], [6.14, 10.71, 37.66], [4.05, 9.74, 36.89], [3.44, 12.83, 36.74], [0.34, 12.66, 36.59], [5.73, 8.45, 35.82], [3.67, 10.0, 34.52], [4.12, 12.35, 33.84], [1.02, 12.14, 33.64], [5.31, 8.75, 33.44], [5.87, 11.01, 32.86], [3.78, 12.75, 31.57], [1.75, 11.55, 30.81], [8.59, 11.41, 30.36], [5.45, 11.33, 30.58], [3.63, 10.08, 30.96], [6.09, 2.96, 46.86], [4.0, 1.98, 46.34], [8.32, 11.62, 46.39], [7.74, 1.68, 45.95], [5.68, 0.68, 45.19], [3.59, 2.32, 44.0], [3.99, 4.6, 43.25], [8.39, 1.17, 43.04], [5.27, 1.01, 42.88], [5.68, 3.29, 42.16], [3.62, 4.88, 40.84], [9.01, 0.67, 40.06], [5.91, 0.5, 39.91], [5.31, 3.58, 39.77], [3.21, 2.62, 38.99], [8.64, 0.96, 37.66], [6.54, 12.99, 36.89], [5.94, 3.08, 36.74], [2.84, 2.91, 36.59], [8.23, 11.69, 35.82], [6.23, 0.34, 34.52], [6.61, 2.58, 33.72], [3.5, 2.42, 33.57], [7.94, 12.01, 33.45], [8.31, 1.27, 32.64], [6.22, 2.89, 31.39], [4.19, 1.83, 30.56], [1.07, 1.67, 30.35], [7.95, 1.58, 30.21], [5.94, 0.51, 29.87], [8.58, 6.21, 46.86], [6.5, 5.23, 46.34], [0.83, 1.87, 46.39], [0.25, 4.93, 45.95], [8.18, 3.93, 45.19], [6.08, 5.56, 44.0], [6.49, 7.85, 43.25], [0.9, 4.42, 43.04], [7.77, 4.26, 42.88], [8.17, 6.54, 42.16], [6.12, 8.13, 40.84], [1.52, 3.91, 40.06], [8.41, 3.75, 39.91], [7.8, 6.83, 39.77], [5.7, 5.87, 38.99], [1.15, 4.21, 37.66], [9.04, 3.24, 36.89], [8.43, 6.33, 36.74], [5.33, 6.16, 36.59], [0.74, 1.95, 35.82], [8.69, 3.54, 34.48], [9.08, 5.81, 33.75], [5.97, 5.68, 33.55], [0.4, 2.22, 33.39], [0.81, 4.5, 32.63], [8.67, 6.12, 31.44], [6.68, 5.1, 30.64], [3.65, 4.93, 29.99], [0.43, 4.77, 30.28], [8.34, 3.86, 29.74], [1.09, 9.46, 46.86], [9.0, 8.48, 46.34], [3.33, 5.12, 46.39], [2.74, 8.18, 45.95], [0.69, 7.18, 45.19], [8.58, 8.81, 44.0], [8.98, 11.09, 43.25], [3.39, 7.66, 43.04], [0.28, 7.5, 42.88], [0.68, 9.79, 42.16], [8.61, 11.38, 40.84], [4.02, 7.16, 40.06], [0.92, 7.0, 39.91], [0.31, 10.08, 39.77], [8.2, 9.12, 38.99], [3.65, 7.46, 37.66], [1.55, 6.49, 36.89], [0.94, 9.58, 36.74], [7.83, 9.41, 36.59], [3.23, 5.2, 35.82], [1.18, 6.76, 34.51], [1.58, 9.03, 33.76], [8.43, 8.88, 33.57], [2.88, 5.43, 33.44], [3.29, 7.64, 32.72], [1.1, 9.29, 31.47], [9.17, 8.31, 30.64], [6.25, 8.11, 29.38], [2.92, 7.98, 30.37], [0.86, 7.01, 29.83]], "relaxed_positions_A": [[2.06, 5.46, 6.9], [2.89, 3.46, 7.28], [9.08, 4.78, 8.11], [4.71, 3.88, 8.43], [1.55, 2.73, 8.86], [2.1, 6.17, 8.91], [8.72, 8.34, 9.09], [6.65, 7.5, 9.31], [9.95, 12.92, 9.88], [3.83, 5.17, 9.89], [6.99, 0.93, 10.13], [1.7, 4.38, 10.27], [8.32, 6.6, 10.51], [8.81, 10.0, 10.45], [7.95, 2.84, 10.62], [5.65, 8.83, 10.67], [3.97, 2.03, 11.06], [1.33, 8.31, 11.6], [9.69, 2.36, 11.88], [7.35, 9.34, 11.94], [6.57, 3.61, 12.12], [6.95, 0.13, 12.14], [3.65, 11.07, 12.26], [8.29, 7.41, 12.48], [1.54, 11.88, 12.54], [5.14, 6.48, 12.83], [8.66, 1.06, 13.26], [1.96, 5.66, 13.45], [6.59, 1.92, 13.49], [3.25, 12.89, 13.56], [3.72, 9.43, 13.69], [2.86, 3.7, 13.83], [0.6, 10.6, 13.98], [8.87, 4.54, 14.24], [6.34, 11.03, 14.8], [4.63, 4.1, 15.07], [2.36, 10.2, 15.21], [1.5, 2.93, 15.35], [1.98, 6.39, 15.48], [8.62, 8.42, 15.55], [3.27, 12.17, 15.58], [6.5, 7.6, 15.81], [0.1, 0.0, 16.15], [3.69, 5.39, 16.5], [6.92, 0.83, 16.73], [1.57, 4.57, 16.76], [8.21, 6.6, 16.83], [8.69, 10.06, 16.96], [7.83, 2.8, 17.09], [5.57, 8.89, 17.24], [3.85, 1.96, 17.51], [1.32, 8.46, 18.07], [9.59, 2.39, 18.33], [7.33, 9.29, 18.48], [6.47, 3.56, 18.62], [6.94, 0.11, 18.75], [3.6, 11.07, 18.82], [8.24, 7.32, 18.85], [1.48, 11.89, 19.07], [5.07, 6.5, 19.42], [8.66, 1.1, 19.77], [1.9, 5.67, 19.99], [6.54, 1.92, 20.02], [3.2, 12.89, 20.09], [3.67, 9.43, 20.22], [2.81, 3.7, 20.36], [0.55, 10.6, 20.51], [8.82, 4.54, 20.78], [6.29, 11.03, 21.33], [4.57, 4.1, 21.6], [2.31, 10.2, 21.75], [1.45, 2.93, 21.89], [1.95, 6.37, 22.03], [8.68, 8.27, 22.01], [3.22, 12.17, 22.12], [6.61, 7.4, 22.32], [0.04, 0.05, 22.72], [3.67, 5.4, 23.08], [6.88, 0.86, 23.42], [1.54, 4.57, 23.32], [8.34, 6.51, 23.41], [8.71, 10.02, 23.29], [7.87, 2.81, 23.79], [5.61, 8.68, 23.72], [3.9, 1.97, 23.96], [1.26, 8.43, 24.45], [9.46, 2.3, 25.19], [7.39, 9.24, 24.83], [6.38, 3.73, 25.14], [6.58, 0.28, 25.46], [3.46, 10.92, 25.0], [8.32, 7.34, 25.41], [1.33, 11.71, 25.5], [5.39, 6.55, 26.39], [8.29, 1.22, 26.63], [6.26, 2.22, 26.64], [3.14, 12.71, 26.31], [3.75, 9.3, 26.39], [0.55, 10.44, 27.03], [7.13, 10.92, 27.5], [2.45, 10.01, 27.98], [3.45, 11.93, 28.26], [3.63, 12.68, 46.9], [1.55, 11.7, 46.38], [5.86, 8.34, 46.43], [5.28, 11.39, 45.98], [3.23, 10.39, 45.22], [1.13, 12.03, 44.04], [1.53, 1.32, 43.28], [5.93, 10.88, 43.08], [2.82, 10.72, 42.92], [3.22, 0.01, 42.2], [1.16, 1.6, 40.87], [6.56, 10.38, 40.09], [3.45, 10.22, 39.95], [2.85, 0.3, 39.8], [0.75, 12.33, 39.03], [6.18, 10.67, 37.7], [4.09, 9.71, 36.92], [3.48, 12.79, 36.77], [0.38, 12.63, 36.63], [5.77, 8.41, 35.86], [3.7, 9.98, 34.56], [4.12, 12.33, 33.84], [1.03, 12.12, 33.66], [5.32, 8.74, 33.46], [5.89, 11.0, 32.86], [3.78, 12.76, 31.57], [1.74, 11.56, 30.82], [8.58, 11.41, 30.36], [5.44, 11.33, 30.58], [3.61, 10.09, 31.06], [6.13, 2.93, 46.9], [4.04, 1.95, 46.38], [8.36, 11.59, 46.43], [7.78, 1.65, 45.98], [5.72, 0.65, 45.22], [3.63, 2.29, 44.04], [4.03, 4.57, 43.28], [8.43, 1.14, 43.08], [5.31, 0.98, 42.92], [5.72, 3.26, 42.2], [3.66, 4.85, 40.87], [9.05, 0.63, 40.09], [5.95, 0.47, 39.95], [5.35, 3.55, 39.8], [3.25, 2.59, 39.03], [8.68, 0.93, 37.7], [6.58, 12.96, 36.92], [5.98, 3.05, 36.77], [2.88, 2.88, 36.63], [8.27, 11.66, 35.86], [6.24, 0.32, 34.55], [6.62, 2.56, 33.74], [3.52, 2.4, 33.59], [7.94, 11.98, 33.48], [8.31, 1.25, 32.65], [6.21, 2.89, 31.39], [4.18, 1.84, 30.57], [1.07, 1.67, 30.36], [7.94, 1.57, 30.23], [5.92, 0.5, 29.83], [8.62, 6.18, 46.9], [6.54, 5.2, 46.38], [0.87, 1.84, 46.43], [0.29, 4.9, 45.98], [8.22, 3.9, 45.22], [6.13, 5.53, 44.04], [6.53, 7.81, 43.28], [0.94, 4.38, 43.08], [7.81, 4.22, 42.92], [8.21, 6.51, 42.2], [6.16, 8.1, 40.87], [1.56, 3.88, 40.09], [8.45, 3.72, 39.95], [7.84, 6.8, 39.8], [5.74, 5.84, 39.03], [1.19, 4.18, 37.7], [9.08, 3.21, 36.92], [8.47, 6.3, 36.77], [5.37, 6.13, 36.63], [0.78, 1.92, 35.86], [8.72, 3.53, 34.51], [9.1, 5.8, 33.76], [5.99, 5.66, 33.56], [0.41, 2.21, 33.4], [0.82, 4.49, 32.63], [8.67, 6.12, 31.43], [6.67, 5.09, 30.63], [3.64, 4.94, 29.98], [0.42, 4.77, 30.27], [8.33, 3.84, 29.74], [1.13, 9.43, 46.9], [9.04, 8.45, 46.38], [3.37, 5.09, 46.43], [2.79, 8.15, 45.98], [0.73, 7.15, 45.22], [8.62, 8.78, 44.04], [9.02, 11.06, 43.28], [3.44, 7.63, 43.08], [0.32, 7.47, 42.92], [0.72, 9.76, 42.2], [8.65, 11.35, 40.87], [4.06, 7.13, 40.09], [0.96, 6.97, 39.95], [0.35, 10.05, 39.8], [8.24, 9.09, 39.03], [3.69, 7.43, 37.7], [1.59, 6.46, 36.92], [0.98, 9.55, 36.77], [7.87, 9.38, 36.63], [3.27, 5.17, 35.86], [1.2, 6.74, 34.53], [1.6, 9.02, 33.76], [8.45, 8.86, 33.58], [2.89, 5.41, 33.45], [3.3, 7.62, 32.73], [1.09, 9.29, 31.46], [9.16, 8.31, 30.62], [6.2, 8.14, 29.36], [2.91, 7.99, 30.38], [0.85, 7.01, 29.81]], "largest_force_eV_per_A": 0.023}, "notes_on_the_results": {"warnings": ["Ba₃P₁₄'s bare levels, and so the dipole, are those of its partly filled plane, and may be far from a real surface's. So may the line-up, where the crystals hardly bond.", "The joined cell has rearranged, moving an atom of O in La₂O₂Se by 1.6 Å, and another search could end elsewhere."]}, "run_times": ["structure search with the learned potential PET-MAD and D3 (222 atoms): 643 s on 16 vCPUs (AMD EPYC).", "r²SCAN+rVV10 potentials and edges of a bulk crystal in our DFT code, 2 runs (5 to 34 atoms): 5 to 13 s each on 16 vCPUs (AMD EPYC).", "HSE06 band edges of a bulk crystal in our DFT code (34 atoms): 10 s on 60 vCPUs (AMD EPYC).", "HSE06 band edges of a bulk crystal in our DFT code (5 atoms): 7 s on 16 vCPUs (AMD EPYC).", "r²SCAN+rVV10 relaxation of a slab in our DFT code, 3 runs (102 to 222 atoms): 111 to 750 s each on 16 vCPUs (AMD EPYC).", "r²SCAN+rVV10 single point of a slab in our DFT code, 3 runs (102 to 222 atoms): 42 to 479 s each on 16 vCPUs (AMD EPYC, Intel Xeon)."]}